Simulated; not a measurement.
{"film": "amorphous Ga–Zn oxide (Ga:Zn = 5:1)", "defect": "an added N₂ molecule", "series": "N₂ molecules in amorphous Ga–Zn oxide (Ga:Zn = 5:1), from site to site", "method": "Plane-wave PAW DFT in our DFT code, at the one k-point (¼, ¼, ¼) and at the film's own fixed lattice. r²SCAN found the structures, with the middle of a smooth cutoff at 330 eV in the searches and then at 540 eV. HSE06, DD-PBE0 and HISS are single points at those structures, at 510 eV. DD-PBE0 has 1/ε∞ = 0.309 of exact exchange, by the film's calculated ε∞, and HISS is a double range-separated hybrid. An even number of electrons was relaxed without spin, and then tested for a lower magnetic state in r²SCAN, but not in the hybrids. \"HSE06, relaxed\" is no single point, but has each structure converged again in HSE06. At each charge DFT relaxed starting structures about the site. Where a first round of those gave a form of the wanted sort, with an even number of electrons, a learned potential proposed more. The lowest form of that sort was taken, which needn't be the lowest in the cell. Where hops were searched, it then settled, step by step, into any lower minimum that it reaches with its charge kept, either over less than 0.2 eV or, if that minimum is no hop away, by a way no higher than its lowest hop. The film wasn't annealed about it. Only whole, neutral N₂ was searched. The first starts lay within about 3.5 Å of the chosen O, and were followed wherever they relaxed to. No dispersion correction was added, which would lower a molecule's energy in the film. Its turning and rattling are treated as harmonic vibrations, which is crude in a wide void. A hop moves the defect by over 1.5 Å, or changes which anions are bonded to each other. It keeps its charge all the way, and in r²SCAN has a barrier back of at least 0.15 eV. Ways on which the charge leaves for a band weren't aimed at, and don't count. A hop may only cross the void that it's in, and leaving that can take several times as much, so the lowest doesn't show how mobile it is. It starts beside its cell's widest void, so the barriers to leaving that are probably higher than those between narrower places. A hop's barrier is r²SCAN's highest saddle over the start, with no zero-point energy or correction for images. Where it has several, those within 0.1 eV of that one were tested too, and some lower ones, as where its prefactor is large. Its rate adds the waiting time over any of them that lengthens the wait by a quarter or more in some method. An untested one may still be the slowest. A rate is along that one way, and counts no time in any minimum but the start. A hop's end may fall further. A single hop may be undone, so these aren't the activation energies of diffusion. Climbing-image nudged elastic bands (NEBs) ran towards the likeliest neighbouring minima. A saddle was sought at each hump, and any that converged was relaxed down both sides, until saddles, or NEBs with no hump, joined the two ends, or a few rounds had run. The lowest hops found are given, with each sort of end in turn. Rates are from harmonic transition-state theory with quantum modes and no thermal expansion, times Skodje and Truhlar's tunnelling factor for a parabolic barrier. A prefactor is one saddle's rate divided by exp(−barrier/kT), so it includes the zero-point energy, which the barrier leaves out. Every method's rate has r²SCAN's prefactor, in which any other mode within 15 cm⁻¹ of zero counts as 15. The modes are the whole cell's, at the lower cutoff. Structures and charges are r²SCAN's. A way that was still unjoined after a few rounds of NEBs was dropped, unless those put it under every joined hop, in which case more were run. In, Ga and Zn count as bonded to O, F or N within 2.65, 2.35 and 2.5 Å, and to Cl within 0.35 more. Two anions are bonded within 2.1 Å, or 2.3 with Cl. A metal's count of O leaves out an added O₂. Its bond to O is broken or made if it passes that length by 0.15 Å on both sides.", "film's_making": "The film is modelled by 8 cubic, periodic and stoichiometric cells of 174 atoms, with no surface and no hydrogen of their own. A learned potential cooled each from a melt, at 10 K/ps from 1,900 to 700 K, at no pressure. r²SCAN relaxed the cells to zero pressure, though a cube keeps a shear stress of about 1 GPa, and aged them: it put a vacancy (neutral, and +2) or a proton at each O, or a hydride beside each metal atom, relaxed, undid that and relaxed again, and kept any form that was over 0.04 eV lower with no O–O or metal–metal bond. A wider search can still find lower ones. A sputtered or ALD film isn't made so, and its structure may differ.", "known_errors": "At 14 sites of seven such defects in two compositions, r²SCAN's search was repeated with about twice the starts and paths. Two, of F and Cl in an O's place, found lower starts and hadn't ended. Of the others' 14 lowest barriers, eight stayed within 0.05 eV, and six fell, by 3 to 23%, so a lower hop is often missed. Converged again in cells four times as large, in r²SCAN at the lower cutoff, 13 barriers moved by 0.06 eV (root mean square; 4% of their mean), and one of them by about 20%. Another, which moves 26 atoms, didn't converge there. At the same structures, 94 r²SCAN barriers, none of them O₂'s, differed in VASP by 0.05 eV (root mean square; 4% of their mean), and the oxide ion's by 9%. Against the RPA at the same structures, 131 barriers of F, Cl, N₂ and the oxide ion differed by 8% in r²SCAN, 4% in HSE06, 5% in DD-PBE0 and 14% in HISS (root mean squares, over their mean of 1.3 eV). These defects' prefactors weren't tested, and nor was the harmonic approximation.", "lab_check": "We know of no measured barrier or rate that is surely this defect's, so these values are unchecked.", "cell": {"atoms": "Ga60 Zn12 O102", "side_Å": 12.83, "film's_density_g/cm³": 5.2}, "site": "cell 3, site 112, an O that was chosen beside its cell's widest void", "charges": [{"charge": "0", "start": {"it_is": "an N₂ molecule", "bonds": ["N–N at 1.093 Å"], "its_anions": [{"atom": "N", "its_metals_(and_how_many_O_each_has)": "none", "Bader_charge_e": -0.05}, {"atom": "N", "its_metals_(and_how_many_O_each_has)": "none", "Bader_charge_e": -0.01}]}, "search": "12 relaxations at neighbouring places, 16 NEBs and 12 saddles, some of which may be the same", "hops": "None is given.", "barriers_of_the_other_hops_that_were_found,_in_r²SCAN_at_the_lower_cutoff_eV": [3.55, 3.62]}], "note_on_the_runs": "A run of rough relaxations has up to four, with the time of all and the steps of the longest.", "run_times": ["rough r²SCAN relaxations of a search, in our DFT code, 3 runs (176 atoms): 411 to 963 s each on 4 vCPUs (AMD EPYC).", "rough r²SCAN bands, with their saddles and descents, in our DFT code, 16 runs (176 atoms): 259 to 7,586 s each on 4 vCPUs (AMD EPYC, Intel Xeon).", "r²SCAN relaxation and single point, in our DFT code (176 atoms): 604 s on 8 vCPUs (Intel Xeon).", "single points in HSE06, DD-PBE0, HISS, with the search for lower states, in our DFT code (176 atoms): 43 s on one H100.", "HSE06 relaxation and single point, in our DFT code (176 atoms): 29 s on one H100.", "the whole cell's rough r²SCAN force constants, by finite differences, in our DFT code, 2 runs (176 atoms): 253 to 269 s each on one H100."]}